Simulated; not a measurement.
{"formula": "Ba3Sr2Ti5O15", "space_group": "C2/m", "property": "the electronic and static permittivities, Born charges and optical vibrations at Γ", "method": {"name": "the dielectric response, starting from the crystal as relaxed in LDA", "program": "our DFT code", "run_in": "LDA", "as_run": ["Our DFT code calculated the response to a field and the vibrations at Γ by perturbation theory in LDA, for the relaxed crystal."], "by_quantity": ["birefringence: LDA, of the electrons alone, at long wavelengths; in size", "refractive index: LDA, of the electrons alone, at long wavelengths"], "in_general": "Perturbation theory gives the electronic permittivity and, except in most magnets, the Born charges. Where it can't take the ground state's functional, another stands in. Harmonic vibrations give the ions' part. Against measurements, r²SCAN's electronic permittivity was typically 5% off (HSE06's 2%), at worst 31% high or 66% low, and the top frequency 3%. Across 120 crystals, r²SCAN's static permittivity was typically 4% off below 20, and 21% above. Our DFT code gives the electrons' response and force constants. A repeat uses VASP. Our own scripts take slopes where runs give only forces or Berry phases, impose symmetry and sum rules, find the modes, and apply Gonze and Lee's formulas.", "caveats": ["The real crystal has Ba and Sr at random. This is an ordered model of it, in a supercell of five formula units, which isn't cubic."]}, "notes": ["Our DFT code calculated the response to a field and the vibrations at Γ by perturbation theory in LDA, for the relaxed crystal."], "caution": "Some of these results are doubtful; see the notes after them.", "values": {"electronic_permittivity": 6.56, "static_permittivity": null, "refractive_index": 2.561, "birefringence": 0.003, "lowest_optical_vibration_at_Γ_in_cm⁻¹": -107, "highest_vibration_at_Γ_without_the_longitudinal_shift_in_cm⁻¹": 790, "highest_vibration_at_Γ_with_the_longitudinal_shift_in_cm⁻¹": 790}, "structure": {"cell": {"a": 16.549, "b": 5.521, "c": 6.763, "beta": 105.8}, "sites": [["Ba", "2a", 0, 0, 0], ["Ba", "4i", 0.4001, 0, 0.6012], ["Sr", "4i", 0.1998, 0, 0.801], ["Ti", "2c", 0, 0, 0.5], ["Ti", "4i", 0.201, 0, 0.2999], ["Ti", "4i", 0.398, 0, 0.0995], ["O", "2b", 0, 0.5, 0], ["O", "4f", 0.25, 0.25, 0.5], ["O", "4i", 0.1005, 0, 0.3996], ["O", "4i", 0.2994, 0, 0.1989], ["O", "8j", 0.0522, 0.2476, 0.7003], ["O", "8j", 0.1532, 0.2503, 0.0973]], "relaxed_in": "LDA", "starting_structure": "a guess, made by putting Sr on some of the Ba sites of a supercell of BaTiO3"}, "notes_on_the_results": {"notes": ["Electronic permittivity ε∞, with the ions held: 6.56 along b, and from 6.55 to 6.57 in the plane of a and c, with a mean of 6.56. Well below the gap and above the vibrations, the mean gives a refractive index of 2.561, and the birefringence is 0.003.", "Born charges in e, as means over directions, with their range over an element's sites: Ba +2.77 to +2.78, Sr +2.58, Ti +7.30 to +7.37, O −3.37 to −3.33.", "The static permittivity is too unsure to count as a result. A vibration at Γ is imaginary, at 107i cm⁻¹, so in LDA the crystal would distort, unless zero-point motion or heat holds it. The ions' response holds only at a minimum. Moving the atoms along the vibration at 107i cm⁻¹ would lower the space group to C2. From the electrons and the real vibrations alone, the static permittivity would be 12.2 along b, and from 11.9 to 12.9 in the plane of a and c, with a mean of 12.3.", "Optical vibrations at Γ, without the longitudinal shift, run from 107i to 790 cm⁻¹, and number 72. Other imaginary ones lie at 106i and 103i cm⁻¹. The lowest one's kinetic energy is 60% O and 37% Ti, and the highest one's 96% O. With the field that a long polar wave brings, the polar vibrations reach 789 cm⁻¹ at most, so the highest frequency is still the 790 of one that isn't polar.", "By site, the lowest vibration's kinetic energy is 17% O6, 16% O5, 16% Ti2, 15% Ti3 and 12% O4."], "on_the_method": {"caveats": ["The static permittivity is too unsure to count as a result. A vibration at Γ is imaginary, at 107i cm⁻¹, so in LDA the crystal would distort, unless zero-point motion or heat holds it.", "Other imaginary ones lie at 106i and 103i cm⁻¹."]}}, "run_times": {"this_calculation": ["Our DFT code, LDA DFPT Γ-point phonons, permittivity and Born charges with their ground state (25 atoms, 60 k-points, further k-points of its own for the field's response): 3.8 min on 16 vCPUs (Intel Xeon)."]}}